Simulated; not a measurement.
{"material": "amorphous Ge₂₀As₇Se₇₃", "family": "chalcogenide glasses", "design": {"Ge": 20, "As": 7, "Sb": 0, "Si": 0, "Ga": 0, "chalcogens": {"Se": 100}}, "nominal_atomic_percent": {"Ge": 20, "As": 7, "Se": 73.0}, "method": "One small cell of this glass, which a learned potential quenched from the melt. r²SCAN-D3 in the DFT code relaxed the atoms without spin, in a cell whose volume the potential had set, and HSE06 was run on the result. A gap lies between a cell's highest filled and lowest empty levels at Γ. The gap without tail states leaves about four orbitals per hundred atoms out of each band. The formation energy is from the elements' crystals, with no correction. The quench is many orders of magnitude faster than any real melt's, and the glass has no hydrogen or pores, so a deposited film may be denser or lighter. This composition may crystallise or unmix when it is really melted. In tests r²SCAN-D3 lowered the potential's resting cells by 20 to 75 meV/atom, so the potential's structures are approximate.", "check_against_measurements": "None of these values has been checked against measurements.", "atoms_in_the_cell": {"As": 6, "Ge": 16, "Se": 59}, "shows_crystalline_order": false, "formation_energy_ev_per_atom": -0.108, "r2scan_gap_ev": 1.084, "r2scan_gap_without_tail_states_ev": 1.656, "hse06_gap_ev": 1.559, "hse06_gap_without_tail_states_ev": 2.237, "relaxation": {"converged": true, "steps": 52, "energy_change_ev": -2.7, "largest_force_left_ev_per_angstrom": 0.039}, "structure_from_the_learned_potential": {"cubic_cell_side_angstrom": 13.802, "positions_angstrom": {"As": [[5.915, 0.988, 2.172], [9.44, 10.826, 11.955], [12.373, 5.358, 0.715], [6.462, 8.501, 3.996], [6.852, 9.919, 9.527], [2.05, 4.431, 7.798]], "Ge": [[8.274, 3.643, 8.646], [1.183, 0.287, 4.355], [4.266, 13.032, 12.894], [11.653, 12.215, 10.056], [9.403, 13.793, 6.628], [6.431, 6.865, 0.634], [7.636, 13.0, 0.282], [3.791, 2.063, 5.921], [12.546, 13.14, 6.682], [2.945, 5.923, 0.834], [0.511, 7.58, 2.674], [4.431, 8.793, 7.863], [12.945, 5.795, 8.7], [6.984, 6.406, 7.989], [1.557, 12.21, 1.209], [6.766, 1.588, 5.966]], "Se": [[13.395, 10.848, 1.416], [5.004, 8.554, 10.159], [5.104, 10.333, 4.716], [6.359, 12.402, 2.191], [10.817, 5.855, 9.778], [12.048, 11.219, 7.947], [3.776, 5.782, 3.062], [5.573, 3.582, 5.532], [9.38, 12.73, 10.403], [1.865, 3.883, 0.186], [4.118, 1.125, 0.55], [7.565, 1.344, 8.251], [1.856, 6.448, 4.299], [6.839, 5.102, 2.206], [13.052, 6.801, 6.511], [9.766, 12.005, 0.246], [11.783, 10.37, 11.537], [8.502, 5.018, 6.735], [11.711, 7.687, 12.994], [13.671, 3.58, 8.357], [8.673, 1.315, 4.669], [2.104, 2.478, 4.32], [4.967, 6.776, 6.746], [2.18, 9.492, 7.548], [11.365, 1.232, 7.405], [11.205, 8.255, 6.686], [2.643, 12.544, 3.296], [11.699, 12.626, 4.508], [9.185, 5.353, 2.567], [12.16, 6.573, 2.753], [12.713, 13.776, 13.024], [0.702, 6.857, 10.188], [6.601, 4.879, 9.792], [4.644, 6.208, 13.01], [5.874, 10.499, 7.081], [6.032, 8.978, 1.649], [1.943, 10.791, 9.489], [0.139, 9.81, 3.447], [10.336, 3.559, 9.855], [9.755, 7.567, 4.941], [2.581, 5.487, 9.917], [3.124, 0.094, 10.966], [0.165, 3.715, 1.789], [12.796, 0.591, 3.413], [1.494, 7.752, 0.536], [6.433, 12.438, 12.108], [3.745, 12.304, 9.366], [8.344, 8.284, 8.651], [7.777, 1.518, 0.709], [8.15, 7.013, 12.78], [9.733, 8.241, 0.209], [3.164, 2.339, 8.207], [3.157, 11.076, 13.655], [4.99, 0.024, 5.69], [10.281, 4.097, 0.906], [8.646, 9.533, 4.259], [13.123, 0.171, 10.701], [1.006, 0.48, 0.141], [1.089, 13.38, 6.624]]}}, "structure_relaxed_by_dft": {"cubic_cell_side_angstrom": 13.802, "positions_angstrom": {"As": [[6.615, 1.063, 1.898], [10.056, 10.598, 11.582], [11.779, 6.079, 1.173], [6.735, 8.411, 4.082], [6.852, 8.697, 11.285], [1.945, 4.233, 7.455]], "Ge": [[8.212, 3.381, 8.921], [1.284, 0.693, 4.069], [4.729, 13.11, 12.731], [12.245, 12.077, 9.765], [9.394, 13.242, 5.84], [5.875, 6.726, 0.898], [8.079, 12.707, 0.129], [3.997, 2.127, 5.853], [12.497, 12.876, 6.296], [2.312, 5.961, 1.331], [0.061, 8.17, 2.869], [4.675, 8.798, 8.153], [12.502, 5.212, 8.019], [6.907, 6.131, 8.494], [1.874, 12.48, 0.943], [7.012, 1.745, 5.904]], "Se": [[13.641, 11.316, 1.452], [4.612, 8.647, 10.562], [5.167, 10.059, 5.013], [6.836, 12.462, 2.137], [11.167, 5.15, 10.002], [12.82, 10.987, 7.75], [3.15, 6.439, 3.503], [5.741, 3.716, 5.598], [9.929, 12.477, 10.059], [1.422, 3.832, 0.78], [4.802, 1.268, 0.23], [7.446, 1.261, 8.226], [0.963, 6.568, 4.407], [6.409, 4.965, 2.368], [11.727, 5.938, 5.872], [10.084, 11.485, 0.075], [12.441, 10.365, 11.414], [8.553, 5.018, 7.224], [10.931, 7.274, 13.014], [13.544, 3.176, 7.495], [8.862, 1.587, 4.544], [2.36, 2.799, 4.304], [5.013, 6.679, 7.173], [2.536, 9.706, 7.618], [11.079, 0.553, 7.4], [11.511, 8.248, 6.368], [2.906, 13.114, 2.959], [11.288, 12.404, 4.358], [8.473, 5.64, 3.269], [11.505, 7.823, 2.774], [13.069, 0.459, 12.505], [0.344, 6.845, 8.676], [6.443, 4.502, 10.131], [4.003, 6.051, 13.443], [6.209, 10.341, 7.081], [5.995, 8.933, 1.811], [2.523, 11.176, 9.419], [0.538, 10.392, 3.504], [10.262, 3.006, 10.067], [9.275, 8.947, 6.348], [1.828, 5.298, 9.616], [3.601, 0.206, 10.815], [13.488, 3.494, 2.447], [13.098, 1.233, 2.82], [0.959, 7.811, 0.706], [6.813, 12.245, 11.952], [4.395, 12.681, 9.1], [8.11, 8.014, 9.415], [8.517, 1.214, 0.401], [7.444, 6.585, 12.839], [8.974, 8.159, 0.048], [3.157, 2.264, 8.07], [3.575, 11.222, 13.645], [5.257, 0.153, 5.476], [10.101, 4.53, 1.987], [8.737, 9.743, 4.165], [13.453, 0.295, 10.203], [1.388, 0.672, 13.507], [1.01, 13.391, 6.138]]}}, "run_times": ["a learned potential's quench at 0.5 K/ps in LAMMPS, 4 melts to a run, 4 runs (400 atoms): 6,047 to 6,236 s each on 4 vCPUs (AMD EPYC).", "a learned potential's quench of 6 small cells in LAMMPS (81 atoms): 169 s on 4 vCPUs (AMD EPYC).", "r²SCAN-D3 relaxation, 6 runs (77 to 81 atoms): 251 to 794 s each on 16 vCPUs (Intel Xeon).", "r²SCAN-D3 single point, 6 runs (77 to 81 atoms): 13 to 31 s each on 16 vCPUs (Intel Xeon).", "HSE06 single point, 6 runs (77 to 81 atoms): 60 to 91 s each on 16 vCPUs (Intel Xeon)."]}